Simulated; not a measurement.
{"series": "Single impacts of Xe on bare Pt(111), at 45° from the normal, aimed at point 5 of an evenly scattered sequence", "what_changes": "the impact's energy", "about": "These values are gathered from the members' own records, and the series may have further members that aren't given here. A pair of members is compared in the methods that have both. The methods disagree on it if two put it in opposite orders, each by more than any stated margin, and it's otherwise too close to tell if one is within that margin. Signs are counted likewise. A percentage is null where the mean size is within the margin. Agreement between methods doesn't show that they're right.", "quantities": [{"quantity": "the share of its energy that the projectile takes away, in %", "methods_and_checks": ["Each value is from one trajectory of a neutral atom into a slab at rest, by Born–Oppenheimer dynamics in VASP in the functional that is named. In r²SCAN this method passed our check against measured scattering and trapping of noble gases on Pt and W, which doesn't test damage or sputtering. The periodic cells are small, which can change what leaves and the damage. Such cells were tested against much larger ones with Ar, on a learned potential. Where either cell lost an atom off its top, both lost as many in about 70%. The counts of broken bonds differed by 28% of their mean. Bonds are judged by distance."], "members": [{"member": "4 eV", "note": "In r²SCAN: The Xe is reflected, and keeps 2.44 eV (61.0% of its energy). Nothing else leaves within 502 fs. No bond is left broken or new.", "r²SCAN": 61.0}, {"member": "6.8 eV", "note": "In r²SCAN: The Xe is reflected, and keeps 4.09 eV (60.1% of its energy). Nothing else leaves within 424 fs. No bond is left broken or new.", "r²SCAN": 60.1}, {"member": "14.3 eV", "note": "In r²SCAN: The Xe is reflected, and keeps 8.48 eV (59.3% of its energy). Nothing else leaves within 335 fs. No bond is left broken or new.", "r²SCAN": 59.3}]}, {"quantity": "the projectile's greatest depth beneath the host's highest atom, in Å", "methods_and_checks": ["Each value is from one trajectory of a neutral atom into a slab at rest, by Born–Oppenheimer dynamics in VASP in the functional that is named. In r²SCAN this method passed our check against measured scattering and trapping of noble gases on Pt and W, which doesn't test damage or sputtering."], "members": [{"member": "4 eV", "r²SCAN": -2.04}, {"member": "6.8 eV", "r²SCAN": -1.89}, {"member": "14.3 eV", "r²SCAN": -1.66}]}, {"quantity": "the greatest kinetic energy of any of the slab's atoms, in eV", "methods_and_checks": ["Each value is from one trajectory of a neutral atom into a slab at rest, by Born–Oppenheimer dynamics in VASP in the functional that is named. In r²SCAN this method passed our check against measured scattering and trapping of noble gases on Pt and W, which doesn't test damage or sputtering."], "members": [{"member": "4 eV", "r²SCAN": 0.58}, {"member": "6.8 eV", "r²SCAN": 1.22}, {"member": "14.3 eV", "r²SCAN": 2.77}]}, {"quantity": "the potential energy at the step with the greatest force on the projectile, in eV", "methods_and_checks": ["Single points in VASP on structures from one r²SCAN trajectory for each member, counted from the slab at rest and the projectile far away. All the methods share those structures, and what an impact leaves is partly chance, so their agreement doesn't make a jump between members a trend. No such energy has been checked against a measurement."], "members": [{"member": "4 eV", "r²SCAN": 1.57, "r²SCAN+rVV10": 1.25, "PBEsol": 1.12, "RPBE": 2.3}, {"member": "6.8 eV", "r²SCAN": 2.47, "r²SCAN+rVV10": 2.15, "PBEsol": 1.95, "RPBE": 3.25}, {"member": "14.3 eV", "r²SCAN": 4.57, "r²SCAN+rVV10": 4.23, "PBEsol": 3.93, "RPBE": 5.45}], "agreement": {"margin": 0.2, "all methods": {"on_each_member's_sign": {"agree": 3, "disagree": 0}, "on_each_pair's_order": {"agree": 3, "disagree": 0}}, "r²SCAN+rVV10 against r²SCAN": {"on_each_member's_sign": {"agree": 3, "disagree": 0}, "on_each_pair's_order": {"agree": 3, "disagree": 0}, "mean_difference": -0.327, "mean_absolute_difference_as_percent_of_the_mean_size": 11.4, "mean_absolute_difference_in_changes_between_members_as_percent_of_their_mean_size": 0.7}, "PBEsol against r²SCAN": {"on_each_member's_sign": {"agree": 3, "disagree": 0}, "on_each_pair's_order": {"agree": 3, "disagree": 0}, "mean_difference": -0.537, "mean_absolute_difference_as_percent_of_the_mean_size": 18.7, "mean_absolute_difference_in_changes_between_members_as_percent_of_their_mean_size": 6.3}, "RPBE against r²SCAN": {"on_each_member's_sign": {"agree": 3, "disagree": 0}, "on_each_pair's_order": {"agree": 3, "disagree": 0}, "mean_difference": 0.797, "mean_absolute_difference_as_percent_of_the_mean_size": 27.8, "mean_absolute_difference_in_changes_between_members_as_percent_of_their_mean_size": 5.0}}}]}